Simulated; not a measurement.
{"title": "Ge dissolved in IrAl", "series": ["Ge in intermetallic compounds, on a host atom's site", "Guests in IrAl, on the Al site", "Guests in IrAl, on the Ir site"], "method": "Plane-wave PAW DFT in our DFT code, in a neutral periodic cell of the ideal crystal, of fixed size, at 0 K, with no zero-point energy or spin–orbit coupling. The learned potential PET-OMat-S 1.0 proposed starting structures, and gives none of the values. r²SCAN relaxed them with quicker settings: a 2×2×2 k-mesh, a smearing of 0.2 eV, coarser grids, larger cores for a host's late metals, and plane waves that fade out around 390 eV. r²SCAN's energies are single points at those structures, on a 5×5×5 mesh (interpolated from a coarser one) with that cutoff at 570 eV and a search for lower electronic and magnetic states, and are extrapolated from a smearing of 0.1 eV to none. PBEsol, RPBE and optB86b-vdW gave single points on the coarse mesh, with spin only where r²SCAN has moments and with those structures stretched to each one's own lattice, and take r²SCAN's correction for the mesh. As a second code, VASP repeated r²SCAN's single points on the coarse mesh, at 600 eV and with its own PAW datasets, and takes the same correction. It's left out where its run seems to have lost the guest's moment, or didn't converge.", "definitions": "A solution energy is that of putting one guest atom in the crystal, and is positive where that costs energy. The guest comes from diamond-cubic Ge. A removed host atom joins its own pure element (face-centred cubic Ir; face-centred cubic Al), so energies for different sites aren't for one equilibrium. A relaxation volume is by how much the defect would swell a free crystal, from the cell's pressure. The strain energy is roughly what that swelling would take off the solution energy, and hasn't been taken off.", "known_errors": "These solution energies haven't been checked against measurements. In tests, a final mesh 1.6 times as dense moved 9 solution energies by 0.03 eV on average (0.9% of their size, and 0.06 eV at most). Cells of twice the size moved 15 solution energies by 0.05 eV on average (1.4% of their size, and 0.19 eV at most). VASP in our DFT code's place moved 9 solution energies by 0.01 eV on average (0.3% of their size, and 0.03 eV at most).", "host": {"name": "IrAl", "structure": "CsCl type", "space_group": "Pm-3m (221)", "r²SCAN lattice constants, Å": [2.994, 2.994, 2.994], "r²SCAN bulk modulus, GPa": 250, "supercell": "108 sites, at least 12.7 Å from their images", "formation energy, eV per atom": {"r²SCAN": -1.04, "PBEsol": -0.93, "RPBE": -0.92, "optB86b-vdW": -0.93, "r²SCAN in VASP": -1.04}, "r²SCAN mean Bader charges, e": {"Ir": -2.33, "Al": 2.33}}, "sites": {"on the Ir site": {"solution energy, eV": {"against pure Ir": {"r²SCAN": 3.69, "PBEsol": 3.07, "RPBE": 3.16, "optB86b-vdW": 3.16, "r²SCAN in VASP": 3.7}}, "agreement": "r²SCAN, PBEsol, RPBE and optB86b-vdW put it from 3.07 to 3.69 eV, a spread of 17% of r²SCAN's value.", "in r²SCAN": {"guest's nearest atoms' distances, Å": {"Al": [2.62, 2.62, 2.62, 2.62, 2.63, 2.63, 2.63, 2.63], "Ir": [3.0, 3.01, 3.02, 3.02, 3.02, 3.02]}, "guest's Bader charge, e": -0.84, "guest's Bader volume, Å³": 17.6, "guest's moment, μB": 0.0, "relaxation volume, Å³": 4.9, "those distances in the perfect crystal, Å": {"Al": [2.59, 2.59, 2.59, 2.59, 2.59, 2.59, 2.59, 2.59], "Ir": [2.99, 2.99, 2.99, 2.99, 2.99, 2.99]}, "guest's distance from the site, Å": 0.01, "largest move of a host atom, Å": 0.04, "strain energy of the fixed cell, eV": 0.01, "atoms around the guest (x y z from it, Å)": "Al -1.51 -1.51 1.52; Al -1.51 -1.51 -1.52; Al 1.52 -1.51 1.52; Al 1.52 -1.51 -1.52; Al -1.51 1.52 -1.52; Al -1.51 1.52 1.51; Al 1.52 1.52 -1.51; Al 1.52 1.52 1.51; Ir 0.01 -3.00 0.00; Ir -3.01 0.01 0.00; Ir 3.02 0.01 0.00; Ir 0.00 0.01 3.02; Ir 0.01 0.01 -3.02; Ir 0.00 3.02 0.00"}}, "on the Al site": {"solution energy, eV": {"against pure Al": {"r²SCAN": 2.84, "PBEsol": 2.39, "RPBE": 2.53, "optB86b-vdW": 2.55, "r²SCAN in VASP": 2.87}}, "agreement": "r²SCAN, PBEsol, RPBE and optB86b-vdW put it from 2.39 to 2.84 eV, a spread of 16% of r²SCAN's value.", "in r²SCAN": {"guest's nearest atoms' distances, Å": {"Ir": [2.58, 2.58, 2.58, 2.58, 2.58, 2.58, 2.58, 2.58], "Al": [3.03, 3.03, 3.03, 3.03, 3.03, 3.03]}, "guest's Bader charge, e": 0.71, "guest's Bader volume, Å³": 10.7, "guest's moment, μB": 0.0, "relaxation volume, Å³": 2.0, "those distances in the perfect crystal, Å": {"Ir": [2.59, 2.59, 2.59, 2.59, 2.59, 2.59, 2.59, 2.59], "Al": [2.99, 2.99, 2.99, 2.99, 2.99, 2.99]}, "guest's distance from the site, Å": 0.0, "largest move of a host atom, Å": 0.04, "strain energy of the fixed cell, eV": 0.0, "atoms around the guest (x y z from it, Å)": "Ir -1.49 1.49 1.49; Ir 1.49 1.49 -1.49; Ir 1.49 -1.49 -1.49; Ir 1.49 -1.49 1.49; Ir -1.49 -1.49 -1.49; Ir -1.49 -1.49 1.49; Ir 1.49 1.49 1.49; Ir -1.49 1.49 -1.49; Al 0.00 3.03 0.00; Al 3.03 0.00 0.00; Al 0.00 -3.03 0.00; Al 0.00 0.00 -3.03; Al -3.03 0.00 0.00; Al 0.00 0.00 3.03"}}}, "notes_on_the_results": {"doubts": ["In r²SCAN this ideal crystal would gain by forming vacancies at any chemical potentials, so a real one probably differs from it, and nothing is given for an equilibrium."]}, "run_times": ["r²SCAN relaxation of the perfect supercell, in our DFT code (108 atoms): 48 s on 16 vCPUs (AMD EPYC).", "r²SCAN single points at the full cutoff, on the fine mesh with a search for lower electronic states, and on the coarse mesh, in our DFT code, 3 runs (108 atoms): 36 to 41 s each on one H100.", "single points in PBEsol, RPBE, optB86b-vdW, in our DFT code, 3 runs (108 atoms): 11 to 12 s each on one H100.", "relaxations of a reference crystal or molecule in each functional, in our DFT code, 8 runs (1 to 8 atoms): 6 to 21 s each on 8 vCPUs (AMD EPYC, AMD EPYC 9755, Intel Xeon Platinum 8488C).", "a search for single sites' forms with the learned potential PET-OMat-S 1.0, which only proposes structures, 2 runs (108 atoms): 33 to 34 s each on 4 vCPUs (Intel Xeon).", "r²SCAN relaxations of one site, in our DFT code, 2 runs (108 atoms): 62 to 67 s each on 8 vCPUs (Intel Xeon 6975P-C, Intel Xeon Platinum 8488C)."]}